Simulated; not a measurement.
{"property": "energy of slip along a plane", "host": "Nb", "host_structure": "bcc", "slip": "slip by 1/2[1 -1 1] on (1 1 0)", "condition": "+3% of normal strain", "series": ["The slip by 1/2[1 -1 1] on (1 1 0) in bcc Nb, by normal strain"], "definition": "It's the generalised stacking-fault energy: the excess over the perfect crystal, for each unit of area, as the crystal above a plane slips on that below. Its highest value is the unstable fault energy, and isn't a dislocation's Peierls barrier. On the straight path the atoms and the cell relax only along the normal. Its second half mirrors its first. No atom relaxes along the vector, and the plane keeps its smallest cell, so a lower route may exist. The strain lies along the normal, with the plane's lattice held. Every functional's energy is at r²SCAN's constant normal stress, and counts the work done against that, which is most of the strain's effect, so their agreement on it says little.", "method": "r²SCAN, with plane waves and PAW, in a leaning periodic cell of 9 atoms with no vacuum, and one slip plane in its 22 Å. The learned potential PET-MAD mapped 121 shifts, up to 1.0 Å to either side of the straight path, in the unstrained neutral crystal. It found no route over 4% lower, and r²SCAN's top fell by under 2% when it was shaken and freed sideways. The plane waves faded out smoothly about a cutoff of 330 eV, with Gaussian smearing of 0.2 eV, and energies are taken to zero width. It was relaxed on 16×16×2 (generalised) k-points, and its energy is on 30×30×4 (generalised). The DFT code's search for lower electronic states ran on each final structure, and included magnetic ones. PBEsol, RPBE and LDA repeated the highest points as single points on r²SCAN's structures, at 300, 300 and 300 eV. The structures were scaled by 0.991 for PBEsol, 1.008 for RPBE and 0.983 for LDA, which brings the pure host to that functional's own volume. There is no spin–orbit coupling, and no vibration or temperature. Neighbours are listed out to 3.49 Å, or to 1.22 times the nearest one's distance if that is more.", "known_errors": "The energy of slip hasn't been checked against measurements. Cells half as long again moved six curves' tops by 0.3% on average. A search on a wider grid, with about four times the points, found no lower unbroken path for any of 20 curves drawn at random. The effect of strain or of carriers hasn't been checked against measurements.", "geometry_r2SCAN": {"vector_in_the_printed_cells_ang": [0.954, -2.697, 0.0], "its_length_ang": 2.861, "gap_between_the_atomic_planes_ang": 2.406}, "straight_path": {"highest_energy_mJ_per_m2": {"r2SCAN": 585, "PBEsol": 622, "RPBE": 549, "LDA": 635}, "agreement": "The methods agree on the sign. They span 86, or 14% of their mean size.", "its_share_of_the_vector": 0.5, "steepest_slope_r2SCAN_GPa": 6.83, "curve_r2SCAN": {"share_of_the_vector": [0.1, 0.2, 0.3, 0.4, 0.5], "energy_mJ_per_m2": [90.9, 271, 445, 554, 585], "restoring_stress_GPa": [5.68, 6.83, 5.18, 2.4, 0.0], "expansion_along_the_normal_ang": [0.02, 0.06, 0.1, 0.14, 0.15], "shortest_distance_across_the_plane_ang": ["Nb–Nb 2.86", "Nb–Nb 2.86", "Nb–Nb 2.88", "Nb–Nb 2.90", "Nb–Nb 2.94"]}, "at_the_highest_point_r2SCAN": {"on_the_coarser_mesh_mJ_per_m2": 578, "nearest_inequivalent_atoms": [{"element": "Nb", "height_ang": -3.7, "neighbours_ang": "4 Nb at 2.861, 2 Nb at 2.897, 2 Nb at 2.925, 2 Nb at 3.304, 2 Nb at 3.335, 2 Nb at 3.359", "bader_charge_e": 0.02}, {"element": "Nb", "height_ang": -1.28, "neighbours_ang": "4 Nb at 2.861, 2 Nb at 2.925, 2 Nb at 2.940, 2 Nb at 3.304, 2 Nb at 3.359", "bader_charge_e": -0.03}], "cell_ang": [[2.861, 0.0, 0.0], [-0.954, 2.697, 0.0], [-1.431, 0.0, 21.801]], "atoms_ang": ["Nb 0.954 1.349 1.125", "Nb 0.000 0.000 3.538", "Nb 0.954 1.349 5.918", "Nb 0.000 0.000 8.332", "Nb 1.431 0.000 10.901", "Nb -0.477 1.349 13.315", "Nb 1.431 0.000 15.694", "Nb -0.477 1.349 18.107", "Nb 1.431 0.000 20.517"]}}, "perfect_crystal_r2SCAN": {"space_group": "Im-3m (229)", "unstrained_cell_to_which_the_indices_refer": {"a_ang": 3.304, "b_ang": 3.304, "c_ang": 3.304, "alpha": 90.0, "beta": 90.0, "gamma": 90.0}, "bulk_modulus_at_fixed_shape_and_sites_GPa": 174, "stress_xx_yy_zz_GPa_tension_positive": [4.6, 4.2, 5.7], "atoms": [{"element": "Nb", "neighbours_ang": "4 Nb at 2.861, 4 Nb at 2.919, 2 Nb at 3.304, 4 Nb at 3.354", "bader_charge_e": 0.0}]}, "run_times": ["r²SCAN relaxation of the perfect crystal, in the DFT code (1 atoms): 10 s on 8 vCPUs (AMD EPYC).", "a search of paths of slip on the learned potential PET-MAD (6 atoms): 18 s on 16 vCPUs (Intel Xeon).", "r²SCAN single points of the perfect crystal, in the DFT code (9 atoms): 338 s on 8 vCPUs (Intel Xeon).", "r²SCAN relaxations and single points along a slip, in the DFT code, 2 runs (9 atoms): 362 to 1,390 s each on 16 vCPUs (AMD EPYC 9755).", "PBEsol search for the perfect crystal's volume, in the DFT code (1 atoms): 4 s on 8 vCPUs (AMD EPYC).", "PBEsol single points on r²SCAN's structures, in the DFT code (9 atoms): 155 s on 16 vCPUs (Intel Xeon).", "RPBE search for the perfect crystal's volume, in the DFT code (1 atoms): 4 s on 8 vCPUs (AMD EPYC).", "RPBE single points on r²SCAN's structures, in the DFT code (9 atoms): 94 s on 16 vCPUs (AMD EPYC).", "LDA search for the perfect crystal's volume, in the DFT code (1 atoms): 4 s on 8 vCPUs (AMD EPYC).", "LDA single points on r²SCAN's structures, in the DFT code (9 atoms): 64 s on 16 vCPUs (AMD EPYC)."]}